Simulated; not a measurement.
{"series": "Pairs of La on a site of Zr with a defect on a site of Hf in polar Hf0.5Zr0.5O2 with its cations ordered, at the charge -1", "what_changes": "the partner", "about": "These values are gathered from the members' own records, and the series may have further members that aren't given here. A pair of members is compared in the methods that have both. The methods disagree on it if two put it in opposite orders, each by more than any stated margin, and it's otherwise too close to tell if one is within that margin. Signs are counted likewise. A percentage is null where the mean size is within the margin. Agreement between methods doesn't show that they're right.", "quantities": [{"quantity": "the relaxation volume with the Fermi level tied to the valence band's edge, in Å³", "methods_and_checks": ["Plane-wave PAW DFT, from supercells' stresses, with each method on its own lattice. Against measurements, and as a share of their mean size, HSE06 missed the volumes of 12 dopants in Si, Ge, GaAs and diamond by 20% on average, the pressure shifts of 16 levels in Si, Ge, GaAs and InP by 19%, and the traceless dipoles of 6 defects in Si and diamond by 26%, with every clear sign right. Most of those levels' shifts are largely the band's own. No other host was checked, and so no oxide or nitride."], "members": [{"member": "Si on a site of Hf", "HSE06": 15.4, "DD-r²SCAN": 15.3, "r²SCAN": 15.8}, {"member": "Sr on a site of Hf", "HSE06": 28.6, "DD-r²SCAN": 28.4, "r²SCAN": 28.8}, {"member": "Ta on a site of Hf", "HSE06": 12.1, "DD-r²SCAN": 12.4, "r²SCAN": 12.2}, {"member": "Ti on a site of Hf", "HSE06": 10.0, "DD-r²SCAN": 9.8, "r²SCAN": 10.0}, {"member": "W on a site of Hf", "HSE06": 11.3, "DD-r²SCAN": 11.7, "r²SCAN": 11.6}], "agreement": {"margin": 0.7, "all methods": {"on_each_member's_sign": {"agree": 5, "disagree": 0}, "on_each_pair's_order": {"agree": 9, "disagree": 0, "too_close_to_tell": 1}}, "DD-r²SCAN against HSE06": {"on_each_member's_sign": {"agree": 5, "disagree": 0}, "on_each_pair's_order": {"agree": 9, "disagree": 0, "too_close_to_tell": 1}, "mean_difference": 0.04, "mean_absolute_difference_as_percent_of_the_mean_size": 1.6, "mean_absolute_difference_in_changes_between_members_as_percent_of_their_mean_size": 4.1}, "r²SCAN against HSE06": {"on_each_member's_sign": {"agree": 5, "disagree": 0}, "on_each_pair's_order": {"agree": 9, "disagree": 0, "too_close_to_tell": 1}, "mean_difference": 0.2, "mean_absolute_difference_as_percent_of_the_mean_size": 1.3, "mean_absolute_difference_in_changes_between_members_as_percent_of_their_mean_size": 2.4}}}]}